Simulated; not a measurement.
{"film": "amorphous InGaZnO₄ of low density (5.24 g/cm³)", "defect": "an added N₂ molecule", "series": "N₂ molecules in amorphous InGaZnO₄ of low density (5.24 g/cm³), from site to site", "method": "Plane-wave PAW DFT in our DFT code, at the one k-point (¼, ¼, ¼) and at the film's own fixed lattice. r²SCAN found the structures, with the middle of a smooth cutoff at 330 eV in the searches and then at 540 eV. HSE06, DD-PBE0 and HISS are single points at those structures, at 510 eV. DD-PBE0 has 1/ε∞ = 0.307 of exact exchange, by the film's calculated ε∞, and HISS is a double range-separated hybrid. An even number of electrons was relaxed without spin, and then tested for a lower magnetic state in r²SCAN, but not in the hybrids. \"HSE06, relaxed\" is no single point, but has each structure converged again in HSE06. At each charge DFT relaxed starting structures about the site. Where a first round of those gave a form of the wanted sort, with an even number of electrons, a learned potential proposed more. The lowest form of that sort was taken, which needn't be the lowest in the cell. Where hops were searched, it then settled, step by step, into any lower minimum that it reaches with its charge kept, either over less than 0.2 eV or, if that minimum is no hop away, by a way no higher than its lowest hop. The film wasn't annealed about it. Only whole, neutral N₂ was searched. The first starts lay within about 3.5 Å of the chosen O, and were followed wherever they relaxed to. No dispersion correction was added, which would lower a molecule's energy in the film. Its turning and rattling are treated as harmonic vibrations, which is crude in a wide void. A formation energy counts from the free molecule at rest. The edges are from a 2×2×2 mesh through Γ. Electrons that spread over more than a quarter of the atoms are the band's, and give no value. Atoms' charges and spins, lengths and harmonic wavenumbers are r²SCAN's, the last with all but the defect's own atoms held. A free energy adds the ideal gases, those atoms' modes and an O₂'s spin states, less the chosen O's three modes for each O of the film that those atoms include or replace, and no other change in the film's vibrations or edges. To see whether the glass itself had relaxed, each of r²SCAN's forms was undone and relaxed, which can miss a gain. A form one hop away wasn't, and may include one. It's the end of a hop that was recorded, and others may end lower. In, Ga and Zn count as bonded to O, F or N within 2.65, 2.35 and 2.5 Å, and to Cl within 0.35 more. Two anions are bonded within 2.1 Å, or 2.3 with Cl. A metal's count of O leaves out an added O₂. Its bond to O is broken or made if it passes that length by 0.15 Å on both sides. Coordinates are in Å from the middle of the defect's anions, or from the O that has most of a lone hole, as are a form's distances to the chosen site and to other forms. The film's change leaves out any atom that is added or taken out, with its bonds.", "film's_making": "The film is modelled by 8 cubic, periodic and stoichiometric cells of 168 atoms, with no surface and no hydrogen of their own. A learned potential cooled each from a melt, at 10 K/ps from 1,900 to 700 K, in a swollen box that it then released, which left it less dense, with wider voids. r²SCAN relaxed the cells to zero pressure, though a cube keeps a shear stress of about 1 GPa, and aged them: it put a vacancy (neutral, and +2) or a proton at each O, or a hydride beside each metal atom, relaxed, undid that and relaxed again, and kept any form that was over 0.04 eV lower with no O–O or metal–metal bond. A wider search can still find lower ones. A sputtered or ALD film isn't made so, and its structure may differ.", "known_errors": "At 30 sites of ten such defects in three compositions, r²SCAN's search was repeated with up to twice the starts and other random shakes. Of their 55 forms, 51 kept their energy within 0.05 eV. The other four differed by 0.3 to 0.5 eV (20 to 35% of r²SCAN's mean gap), two each way, so a search can miss a lower form. In cells four times as large, relaxed again in r²SCAN at the lower cutoff and with no new search, 55 formation energies moved by 0.13 eV, and 39 levels by 0.12 (root mean squares; both about 9% of that gap). Those of charged added O, of two holes and of two trapped electrons moved by up to 0.5. At the same structures, 16 r²SCAN levels differed in VASP by 0.04 eV, and 47 formation energies by 0.08 (root mean squares; 3 and 6% of that gap).", "lab_check": "No energy or level of this defect in an amorphous film was compared with a measurement, so those and their trends with composition are unchecked.", "cell": {"atoms": "In24 Ga24 Zn24 O96", "side_Å": 13.11, "film's_density_g/cm³": 5.24}, "site": "cell 2, site 76, an O that was chosen beside its cell's widest void", "cell's_gap_eV": {"r²SCAN": 1.27, "HSE06": 2.42, "DD-PBE0": 3.67, "HISS": 3.29, "HSE06, relaxed": 2.49}, "charges": [{"charge": "0", "starting_structures": "27", "it_is": "an N₂ molecule", "bonds": ["N–N at 1.091 Å"], "its_anions": [{"atom": "N", "its_metals_(and_how_many_O_each_has)": "none", "Bader_charge_e": -0.02}, {"atom": "N", "its_metals_(and_how_many_O_each_has)": "In at 2.61 Å (4 O)", "Bader_charge_e": -0.01}], "from_the_chosen_site_Å": 2.99, "film's_change": {"furthest_move": "In by 0.07 Å"}, "atoms_within_3.5_Å_xyz": "N -0.44 0.13 0.29; N 0.44 -0.13 -0.29; O -0.07 -0.66 2.97; O -2.35 -0.08 -1.93; In 2.77 -0.11 -1.45; In -1.52 0.78 2.64; O 1.98 1.75 -1.78; O -1.96 -2.58 -0.49; O 2.81 -1.85 -0.37; O 0.67 -0.23 -3.43", "its_own_atoms'_wavenumbers_cm⁻¹": [2427, 200, 179, 140, 106, 79], "formation_energy_eV": {"r²SCAN": -0.03, "HSE06": 0.23, "DD-PBE0": 0.18, "HISS": 0.08, "HSE06, relaxed": 0.23}, "to_add_for_a_free_energy_eV": {"against": "1 bar of N₂", "100 °C": 0.55}}], "note_on_the_runs": "A run of rough relaxations has up to four, with the time of all and the steps of the longest.", "run_times": ["rough r²SCAN relaxations of a search, in our DFT code, 8 runs (168 to 170 atoms): 79 to 1,647 s each on 4 vCPUs (AMD EPYC, Intel Xeon).", "relaxations with a learned potential, and not DFT (170 atoms): 7 s on one shared H100.", "r²SCAN relaxation and single point, in our DFT code, 2 runs (168 to 170 atoms): 263 to 451 s each on 8 vCPUs (Intel Xeon).", "single points in HSE06, DD-PBE0, HISS, with the search for lower states, in our DFT code (170 atoms): 49 s on one H100.", "HSE06 relaxation and single point, in our DFT code (170 atoms): 26 s on one H100.", "r²SCAN force constants by finite differences, in our DFT code, 2 runs (168 to 170 atoms): 615 to 1,286 s each on 8 vCPUs (Intel Xeon).", "the molecule N₂ in each method, with its modes, in our DFT code (2 atoms): 323 s on 8 vCPUs (Intel Xeon).", "rough r²SCAN relaxations of a search, in our DFT code (168 atoms): 63 s on 8 vCPUs (AMD EPYC).", "single points in HSE06, DD-PBE0, HISS, with the search for lower states, in our DFT code (168 atoms): 43 s on one H200.", "HSE06 relaxation and single point, in our DFT code (168 atoms): 28 s on one H200.", "single points in r²SCAN, HSE06, DD-PBE0, HISS, with the search for lower states, in our DFT code (168 atoms): 124 s on one H200.", "single points in HSE06, with the search for lower states, in our DFT code (168 atoms): 39 s on one H200."]}